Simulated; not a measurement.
{"material": "Pm-3m LaAlO₃(100) on P-43m Cu₃NbS₄(100)", "family": "junctions of semiconductors and insulators", "design": {"substrate": "Cu3NbS4", "film": "LaAlO3 Pm-3m", "fit": 1}, "method": "One abrupt interface between two stoichiometric slabs in vacuum, at 0 K, with the film strained to the substrate. Indices are on the axes of each space group's standard setting. Each crystal was relaxed beforehand in r²SCAN+rVV10 in VASP. The learned potential PET-MAD ranked its faces and endings, and with D3 chose the arrangement, and but for magnetic metals and some other magnets set the film's thinning and inner displacements and each slab's far face, which DFT holds as they are. r²SCAN+rVV10 in our DFT code (PAW, 480 eV, dipole correction) relaxed up to 6 Å on each side of the interface, and the same atoms of each slab alone, for up to three pairs of endings. The values are those of the pair with the highest work of separation less the cost of its two cuts, which is the potential's less what the bare slabs gain in DFT. Band edges are those of the unstrained bulk crystals in HSE06, plus any spin–orbit shift from r²SCAN in VASP, lined up by the atoms' potentials in each slab's middle, and followed to the interface along any field there.", "check_against_measurements": {"summary": "The valence offsets were compared with published measurements on 103 pairs, whatever face was measured, and the conduction offsets on 40, many of them derived from measured gaps. They were 0.91 and 0.93 eV off (root mean square). Half of the valence offsets were within 0.38 eV, but 19 missed by over 1 eV, and the worst by 3.9 eV. Sorted afterwards, those with a face that is said to be made neutral by a partly filled plane, or with a warning of a field, did no better than predicting no change, and those with a gap of over 6 eV were about 1.2 eV off. The work and the dipole are unchecked. About a fifth of the library was added after this comparison: most of its magnets, ordered alloys and semimetals, every crystal of over 24 atoms, and those with Pr, Nd or a noble gas.", "properties": {"valence offset": {"bar": "missed, with a mean error in a change of 0.92 eV, against a bar of 0.35 and 1.76 for predicting no change", "least_change_taken_as_resolved": "0.95 eV"}, "conduction offset": {"bar": "missed, with a mean error in a change of 0.70 eV, against a bar of 0.35 and 1.42 for predicting no change", "least_change_taken_as_resolved": "0.95 eV"}}}, "warnings": ["Nothing tests how far the two crystals would react in time, or whether this interface could be grown. Other faces, endings or oxygen contents can give very different values."], "caution": "Some of these results are doubtful; see the notes after them.", "substrate": {"formula": "Cu3NbS4", "space_group": "P-43m", "lattice_lengths_A": [5.448, 5.448, 5.448], "face": "(100)", "cells_in_the_ending": 2, "outer_planes_before_relaxing": "Cu, S₄ at 1.4 Å, Cu₄Nb₂ at 2.7 Å", "on_the_relaxed_bare_face": "each element's outermost atom lies at a depth of 0.0 Å for S, 0.1 Å for Cu and 1.5 Å for Nb", "hse06_gap_eV": 2.58, "r2scan_rvv10_gap_without_spin_orbit_coupling_eV": 1.81, "spin_orbit_coupling_included": true, "bare_ionisation_energy_eV": 6.4, "bare_electron_affinity_eV": 3.82}, "film": {"formula": "LaAlO3", "space_group": "Pm-3m", "lattice_lengths_A": [3.775, 3.775, 3.775], "face": "(100)", "cells_in_the_ending": 4, "outer_planes_before_relaxing": "O, La₄O₄ at 1.9 Å", "on_the_relaxed_bare_face": "each element's outermost atom lies at a depth of 0.0 Å for O, 1.2 Å for La and 3.3 Å for Al", "note": "The lattice lengths are the unstrained crystal's, and the bare levels the strained film's.", "hse06_gap_eV": 4.87, "r2scan_rvv10_gap_without_spin_orbit_coupling_eV": 4.0, "spin_orbit_coupling_included": true, "bare_ionisation_energy_eV": 6.12, "bare_electron_affinity_eV": 1.25}, "fit": "4 cells of LaAlO₃(100) on 2 of Cu₃NbS₄(100), with [010] along [011], in 59.4 Å² and 164 atoms; the film is strained by +2.1% and +2.1% in the plane and −1.2% along its normal", "values": {"valence_offset_eV": -1.6, "conduction_offset_eV": 0.69, "work_of_separation_J_per_m2": 1.21, "shortest_distance_across_A": 2.03, "interface_dipole_eV": -1.88, "alignment": "straddling (type I), with the lower conduction edge in Cu₃NbS₄ and the higher valence edge in Cu₃NbS₄"}, "standard_errors": {}, "definitions": {"valence_offset_eV": "The film's valence edge less the substrate's.", "conduction_offset_eV": "The film's conduction edge less the substrate's.", "work_of_separation_J_per_m2": "The energy to part the interface into two relaxed slabs, with the film still strained.", "shortest_distance_across_A": "The shortest distance between an atom of the substrate and one of the film.", "interface_dipole_eV": "How far joining raises the film's levels against the substrate's, from where a common vacuum level puts them."}, "search": ["the learned potential PET-MAD, with D3's dispersion, relaxed 48 placings of 3 pairs of endings, and has a work of separation of 1.24 J/m² for this one", "Cu₃NbS₄(100) is made neutral by a partly filled outer plane, and ends, before relaxing and in 2 cells of its face, in Cu, S₄ at 1.4 Å, Cu₄Nb₂ at 2.7 Å", "LaAlO₃(100) is made neutral by a partly filled outer plane, and ends, before relaxing and in 4 cells of its face, in O, La₄O₄ at 1.9 Å"], "other_endings": ["in the same DFT with LaAlO₃ ending in Al₄O₇, La₄O₄ at 1.9 Å, which ranks 0.31 J/m² behind: valence offset −0.85 eV, conduction offset +1.44 eV, dipole −0.24 eV and work of separation 0.90 J/m², with a bare ionisation energy of 7.01 eV for LaAlO₃ and O–Cu nearest across (its joined cell's furthest atom, of O, moved 0.43 Å; less sure, for a rearranged bare slab and the start of a reaction or of mixing)", "in the same DFT with LaAlO₃ ending in La₂O₂, Al₄O₈ at 1.9 Å, which ranks 0.35 J/m² behind: valence offset −0.38 eV, conduction offset +1.91 eV, dipole −1.96 eV and work of separation 0.96 J/m², with a bare ionisation energy of 4.82 eV for LaAlO₃ and O–Cu nearest across (its joined cell's furthest atom, of Cu, moved 0.73 Å; less sure, for a rearranged bare slab and the start of a reaction or of mixing)"], "bonding": "shortest distance across 2.03 Å (O–Cu, the film's atom first); contacts within 1.17 times their covalent radii and 0.7 Å of both atoms' shortest: O–Cu 3.4 per nm² at 2.03–2.06 Å, O–Nb 1.7 per nm² at 2.03 Å, La–S 11.8 per nm² at 3.11–3.44 Å", "structure": {"cell_A": [[5.448, 5.448, 0.0], [-5.448, 5.448, 0.0], [0.0, 0.0, 53.76]], "symbols": "Cu S S S S Cu Cu Nb Cu Cu Nb S S S S Cu Cu S S S S Cu Cu Nb Cu Cu Nb S S S S Cu Cu S S S S Cu Cu Nb Cu Cu Nb S S S S Cu Cu S S S S Cu Cu Nb Cu Cu Nb S S S S Cu Al O O Al O O Al O O Al O La O La O La O La O Al O O Al O O Al O O Al O O La O La O La O La O Al O O Al O O Al O O Al O O La O La O La O La O Al O O Al O O Al O O Al O O La O La O La O La O Al O O Al O O Al O O Al O O La O La O La O La O O", "substrate_atoms": 64, "positions_from_the_learned_potential_A": [[2.72, 2.73, 7.12], [-1.37, 9.52, 8.28], [1.38, 1.38, 8.28], [-1.33, 4.11, 8.28], [1.34, 6.79, 8.28], [0.01, 8.11, 9.62], [2.66, 5.45, 9.61], [-2.72, 8.17, 9.65], [0.0, 2.78, 9.61], [-2.66, 5.45, 9.61], [-2.72, 2.73, 9.46], [1.39, 4.05, 10.97], [-1.39, 6.84, 10.97], [1.41, 9.49, 10.87], [4.04, 6.85, 10.86], [2.72, 2.72, 12.33], [-2.72, 2.72, 12.26], [-1.39, 9.51, 13.69], [1.39, 1.39, 13.69], [-1.39, 4.06, 13.69], [1.39, 6.84, 13.69], [0.0, 8.17, 15.02], [2.72, 5.45, 15.02], [2.72, 2.72, 15.02], [0.0, 2.72, 15.02], [-2.72, 5.45, 15.02], [2.72, 8.17, 15.02], [1.39, 4.06, 16.36], [-1.39, 6.84, 16.36], [-4.06, 4.06, 16.36], [-1.39, 1.39, 16.36], [2.72, 2.72, 17.75], [2.72, 8.17, 17.75], [-1.39, 9.51, 19.13], [1.39, 1.39, 19.13], [-1.39, 4.06, 19.13], [1.39, 6.84, 19.13], [0.0, 8.17, 20.47], [2.72, 5.45, 20.47], [2.72, 2.72, 20.47], [0.0, 2.72, 20.47], [-2.72, 5.45, 20.47], [2.72, 8.17, 20.47], [1.39, 4.06, 21.8], [-1.39, 6.84, 21.8], [-4.06, 4.06, 21.8], [-1.39, 1.39, 21.8], [-2.7, 8.17, 23.17], [2.69, 8.16, 23.22], [-1.33, 9.43, 24.48], [-4.01, 6.88, 24.5], [-1.49, 4.05, 24.59], [1.39, 6.87, 24.61], [-0.0, 8.2, 25.9], [2.98, 5.55, 25.51], [2.71, 2.77, 25.92], [-0.01, 2.73, 25.66], [-2.76, 5.49, 25.84], [2.69, 8.17, 26.05], [1.22, 3.91, 27.26], [-1.4, 6.83, 27.15], [-4.14, 4.22, 27.15], [-1.16, 1.31, 27.04], [2.65, 5.44, 27.94], [-2.73, 5.41, 46.59], [1.32, 9.36, 46.64], [1.33, 1.34, 46.64], [-0.05, 2.72, 46.59], [3.9, 6.78, 46.64], [-1.39, 4.07, 46.57], [-0.17, 8.3, 46.47], [-1.23, 6.8, 46.64], [4.06, 4.07, 46.31], [2.84, 5.29, 46.47], [1.35, 4.23, 46.64], [0.05, 0.06, 44.8], [-2.79, 5.46, 44.78], [-2.71, 2.75, 44.82], [0.01, 2.66, 44.78], [2.62, 2.63, 44.8], [0.2, 7.93, 44.77], [-0.07, 5.39, 44.81], [2.47, 5.65, 44.77], [-2.75, 5.43, 42.9], [1.33, 9.53, 42.92], [1.33, 1.34, 42.89], [-0.03, 2.7, 42.9], [4.08, 6.78, 42.92], [-1.39, 4.06, 42.95], [-0.0, 8.13, 42.92], [-1.41, 6.79, 42.92], [4.06, 4.06, 43.06], [2.67, 5.45, 42.92], [1.34, 4.05, 42.92], [1.33, 6.79, 42.75], [5.42, 5.43, 41.06], [-2.75, 5.43, 41.06], [2.7, 8.15, 41.06], [-0.03, 2.7, 41.06], [2.7, 2.7, 41.06], [-0.03, 8.15, 41.06], [-0.03, 5.43, 41.06], [2.7, 5.43, 41.06], [-2.75, 5.43, 39.2], [1.33, 9.51, 39.2], [1.33, 1.34, 39.2], [-0.03, 2.7, 39.2], [4.06, 6.79, 39.2], [-1.39, 4.07, 39.2], [-0.03, 8.15, 39.2], [-1.39, 6.79, 39.2], [4.06, 4.07, 39.2], [2.7, 5.43, 39.2], [1.33, 4.07, 39.2], [1.33, 6.79, 39.2], [5.42, 5.43, 37.33], [-2.75, 5.43, 37.33], [2.7, 8.15, 37.33], [-0.03, 2.7, 37.33], [2.7, 2.7, 37.33], [-0.03, 8.15, 37.33], [-0.03, 5.43, 37.33], [2.7, 5.43, 37.33], [-2.75, 5.43, 35.47], [1.33, 9.51, 35.47], [1.33, 1.34, 35.47], [-0.03, 2.7, 35.47], [4.06, 6.79, 35.47], [-1.39, 4.07, 35.47], [-0.03, 8.15, 35.47], [-1.39, 6.79, 35.47], [4.06, 4.07, 35.47], [2.7, 5.43, 35.47], [1.33, 4.07, 35.47], [1.33, 6.79, 35.47], [0.0, 0.0, 33.61], [-2.8, 5.45, 33.61], [2.68, 8.14, 33.59], [0.05, 2.72, 33.6], [2.65, 2.69, 33.63], [0.1, 8.09, 33.61], [-0.02, 5.42, 33.59], [2.55, 5.49, 33.6], [-2.71, 5.43, 31.73], [1.23, 9.62, 31.71], [1.44, 1.44, 31.71], [-0.05, 2.73, 31.7], [4.16, 6.66, 31.85], [-1.49, 3.96, 31.85], [-0.06, 8.2, 31.76], [-1.28, 6.71, 31.8], [3.95, 3.98, 32.03], [2.73, 5.42, 31.75], [1.25, 4.17, 31.61], [1.46, 6.9, 31.52], [0.02, 0.03, 29.95], [-2.68, 5.43, 29.86], [-2.67, 2.84, 29.81], [-0.2, 2.54, 29.86], [2.74, 2.74, 29.96], [-0.37, 8.32, 29.94], [0.07, 5.78, 29.77], [3.08, 5.16, 29.88], [1.48, 6.94, 28.47]], "relaxed_positions_A": [[2.72, 2.73, 7.12], [-1.37, 9.52, 8.28], [1.38, 1.38, 8.28], [-1.33, 4.11, 8.28], [1.34, 6.79, 8.28], [0.01, 8.11, 9.62], [2.66, 5.45, 9.61], [-2.72, 8.17, 9.65], [0.0, 2.78, 9.61], [-2.66, 5.45, 9.61], [-2.72, 2.73, 9.46], [1.39, 4.05, 10.97], [-1.39, 6.84, 10.97], [1.41, 9.49, 10.87], [4.04, 6.85, 10.86], [2.72, 2.72, 12.33], [-2.72, 2.72, 12.26], [-1.39, 9.51, 13.69], [1.39, 1.39, 13.69], [-1.39, 4.06, 13.69], [1.39, 6.84, 13.69], [0.0, 8.17, 15.02], [2.72, 5.45, 15.02], [2.72, 2.72, 15.02], [0.0, 2.72, 15.02], [-2.72, 5.45, 15.02], [2.72, 8.17, 15.02], [1.39, 4.06, 16.36], [-1.39, 6.84, 16.36], [-4.06, 4.06, 16.36], [-1.39, 1.39, 16.36], [2.72, 2.72, 17.75], [2.72, 8.17, 17.75], [-1.39, 9.51, 19.13], [1.39, 1.39, 19.13], [-1.39, 4.06, 19.13], [1.39, 6.84, 19.13], [0.0, 8.17, 20.47], [2.72, 5.45, 20.47], [2.72, 2.72, 20.47], [0.0, 2.72, 20.47], [-2.72, 5.45, 20.47], [2.72, 8.17, 20.47], [1.39, 4.06, 21.8], [-1.39, 6.84, 21.8], [-4.06, 4.06, 21.8], [-1.39, 1.39, 21.8], [-2.67, 8.19, 23.14], [2.69, 8.2, 23.3], [-1.25, 9.48, 24.31], [-4.0, 7.01, 24.49], [-1.57, 4.11, 24.68], [1.4, 6.89, 24.67], [-0.02, 8.38, 25.83], [3.27, 5.74, 25.25], [2.73, 2.95, 25.84], [-0.0, 2.89, 25.62], [-2.78, 5.63, 25.87], [2.59, 8.1, 26.3], [1.22, 4.0, 27.28], [-1.4, 7.01, 27.09], [-4.22, 4.43, 27.13], [-0.94, 1.27, 26.91], [2.79, 5.48, 27.7], [-2.54, 5.58, 46.47], [1.51, 9.53, 46.51], [1.52, 1.52, 46.52], [0.13, 2.9, 46.47], [4.09, 6.95, 46.51], [-1.2, 4.24, 46.45], [0.01, 8.47, 46.34], [-1.05, 6.98, 46.51], [4.24, 4.24, 46.19], [3.03, 5.46, 46.34], [1.53, 4.4, 46.51], [0.23, 0.23, 44.68], [-2.6, 5.64, 44.66], [-2.52, 2.93, 44.69], [0.2, 2.84, 44.66], [2.81, 2.81, 44.68], [0.38, 8.1, 44.65], [0.12, 5.56, 44.69], [2.66, 5.83, 44.65], [-2.57, 5.6, 42.78], [1.52, 9.7, 42.8], [1.52, 1.51, 42.77], [0.16, 2.88, 42.78], [4.26, 6.96, 42.8], [-1.2, 4.24, 42.83], [0.18, 8.3, 42.79], [-1.22, 6.97, 42.8], [4.24, 4.24, 42.93], [2.86, 5.63, 42.79], [1.53, 4.22, 42.8], [1.52, 6.96, 42.63], [5.61, 5.6, 40.94], [-2.56, 5.6, 40.94], [2.88, 8.33, 40.94], [0.16, 2.88, 40.94], [2.88, 2.88, 40.94], [0.16, 8.33, 40.94], [0.16, 5.6, 40.94], [2.88, 5.6, 40.94], [-2.56, 5.6, 39.08], [1.52, 9.69, 39.08], [1.52, 1.52, 39.08], [0.16, 2.88, 39.08], [4.24, 6.97, 39.08], [-1.2, 4.24, 39.08], [0.16, 8.33, 39.08], [-1.2, 6.97, 39.08], [4.24, 4.24, 39.08], [2.88, 5.6, 39.08], [1.52, 4.24, 39.08], [1.52, 6.97, 39.08], [5.61, 5.6, 37.21], [-2.56, 5.6, 37.21], [2.88, 8.33, 37.21], [0.16, 2.88, 37.21], [2.88, 2.88, 37.21], [0.16, 8.33, 37.21], [0.16, 5.6, 37.21], [2.88, 5.6, 37.21], [-2.56, 5.6, 35.35], [1.52, 9.69, 35.35], [1.52, 1.52, 35.35], [0.16, 2.88, 35.35], [4.24, 6.97, 35.35], [-1.2, 4.24, 35.35], [0.16, 8.33, 35.35], [-1.2, 6.97, 35.35], [4.24, 4.24, 35.35], [2.88, 5.6, 35.35], [1.52, 4.24, 35.35], [1.52, 6.97, 35.35], [0.19, 0.16, 33.48], [-2.65, 5.62, 33.48], [2.87, 8.31, 33.49], [0.26, 2.88, 33.47], [2.86, 2.86, 33.51], [0.3, 8.31, 33.47], [0.17, 5.58, 33.47], [2.74, 5.65, 33.47], [-2.51, 5.62, 31.6], [1.4, 9.83, 31.5], [1.65, 1.64, 31.53], [0.14, 2.91, 31.59], [4.34, 6.83, 31.72], [-1.32, 4.12, 31.76], [0.13, 8.38, 31.62], [-1.06, 6.86, 31.72], [4.12, 4.14, 31.82], [2.9, 5.6, 31.6], [1.39, 4.38, 31.46], [1.66, 7.1, 31.37], [0.12, 0.21, 29.76], [-2.31, 5.6, 29.74], [-2.44, 3.07, 29.75], [-0.06, 2.73, 29.75], [2.86, 2.92, 29.8], [-0.18, 8.39, 29.78], [0.21, 6.0, 29.62], [3.19, 5.39, 29.72], [1.87, 7.26, 28.0]], "largest_force_eV_per_A": 0.027}, "notes_on_the_results": {"warnings": ["Cu₃NbS₄'s bare levels, and so the dipole, are those of its partly filled plane, and may be far from a real surface's. So may the line-up, where the crystals hardly bond.", "LaAlO₃'s bare levels, and so the dipole, are those of its partly filled plane, and may be far from a real surface's. So may the line-up, where the crystals hardly bond.", "The joined cell has rearranged, moving an atom of Cu in Cu₃NbS₄ by 2.9 Å, and another search could end elsewhere.", "Alone, the slab of Cu₃NbS₄ has rearranged, moving an atom of Cu by 3.0 Å, much as in the joined cell. Its bare levels are that slab's, and the work is measured against it."]}, "run_times": ["structure search with the learned potential PET-MAD and D3 (164 atoms): 807 s on 16 vCPUs (AMD EPYC).", "r²SCAN+rVV10 potentials and edges of a bulk crystal in our DFT code, 2 runs (5 to 8 atoms): 4 to 8 s each on 16 vCPUs (AMD EPYC, Intel Xeon).", "HSE06 band edges of a bulk crystal in our DFT code, 2 runs (5 to 8 atoms): 5 to 28 s each on 16 vCPUs (AMD EPYC).", "r²SCAN+rVV10 relaxation of a slab in our DFT code, 8 runs (64 to 164 atoms): 44 to 1,773 s each on 16 vCPUs (AMD EPYC, Intel Xeon).", "r²SCAN+rVV10 single point of a slab in our DFT code, 7 runs (64 to 164 atoms): 51 to 1,406 s each on 16 vCPUs (AMD EPYC, Intel Xeon)."]}